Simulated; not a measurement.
{"material": "amorphous Si₈₀Mg₂₀ oxynitride with 37% N", "family": "silicate, aluminate and oxynitride glasses", "design": {"Al": 0, "Mg": 20, "Sr": 0, "La": 0, "Y": 0, "Sc": 0, "Ta": 0, "Ti": 0, "nitrogen": 37}, "nominal_atomic_percent": {"Si": 31.76, "Mg": 7.94, "O": 37.99, "N": 22.31}, "method": "One small cell of this glass, which a learned potential quenched from the melt. r²SCAN in the DFT code relaxed the atoms without spin, in a cell whose volume the potential had set, and HSE06 was run on the result. A gap lies between a cell's highest filled and lowest empty levels at Γ, so tail and defect states count. The formation energy is from the elements' crystals and O₂ and N₂ molecules, with no correction. The quench is many orders of magnitude faster than any real melt's, and the glass has no hydrogen or pores, so a deposited film may be denser or lighter. This composition may crystallise, unmix or lose nitrogen when it is really melted.", "check_against_measurements": "None of these values has been checked against measurements.", "atoms_in_the_cell": {"Mg": 6, "N": 18, "O": 31, "Si": 26}, "shows_crystalline_order": false, "formation_energy_ev_per_atom": -2.123, "r2scan_gap_ev": 3.155, "hse06_gap_ev": 4.075, "relaxation": {"converged": true, "steps": 6, "energy_change_ev": -0.089, "largest_force_left_ev_per_angstrom": 0.021}, "structure_from_the_learned_potential": {"cubic_cell_side_angstrom": 10.036, "positions_angstrom": {"Mg": [[7.537, 9.611, 3.834], [7.859, 4.758, 1.642], [3.822, 0.433, 3.886], [1.379, 5.923, 3.525], [4.635, 3.254, 0.225], [0.125, 8.477, 3.348]], "N": [[9.725, 6.687, 4.515], [1.952, 6.079, 0.057], [5.611, 3.21, 3.459], [1.751, 7.846, 2.23], [3.449, 8.427, 4.43], [4.06, 6.403, 6.731], [7.75, 9.894, 6.639], [1.294, 4.37, 2.214], [8.533, 3.002, 0.633], [5.398, 1.578, 1.188], [5.447, 1.588, 7.452], [6.859, 6.912, 7.599], [7.397, 5.325, 3.665], [3.004, 9.399, 7.088], [6.215, 8.764, 0.877], [7.609, 2.732, 7.96], [5.283, 8.923, 6.684], [2.704, 3.422, 9.805]], "O": [[3.469, 4.652, 4.579], [3.857, 4.412, 1.809], [4.352, 9.983, 9.316], [8.43, 5.127, 9.077], [1.917, 1.343, 8.311], [1.605, 8.851, 9.52], [6.598, 5.933, 0.914], [7.187, 7.818, 5.029], [2.611, 3.789, 7.093], [0.268, 3.348, 8.508], [5.752, 0.528, 3.764], [2.895, 2.378, 3.302], [0.31, 9.49, 7.296], [7.763, 1.435, 2.662], [9.686, 1.742, 6.331], [9.496, 9.763, 4.623], [8.903, 0.038, 0.925], [4.801, 6.883, 9.409], [0.644, 3.112, 4.429], [7.255, 0.188, 9.099], [9.439, 4.477, 6.221], [9.543, 6.785, 7.336], [6.052, 4.062, 5.966], [3.807, 9.583, 1.962], [5.402, 4.492, 8.348], [7.977, 2.91, 4.749], [4.434, 7.109, 2.045], [8.291, 7.977, 2.801], [8.507, 7.824, 9.569], [1.639, 5.87, 5.803], [0.393, 1.689, 2.213]], "Si": [[8.774, 3.497, 9.057], [3.82, 8.156, 6.094], [8.095, 6.824, 3.965], [4.498, 0.081, 7.683], [9.396, 0.146, 6.172], [4.976, 10.025, 0.792], [6.782, 4.007, 4.483], [5.277, 6.189, 8.008], [5.569, 7.116, 0.839], [2.307, 4.647, 0.857], [1.688, 9.771, 8.103], [1.726, 7.59, 0.522], [6.06, 3.276, 7.395], [3.395, 8.135, 2.756], [6.12, 1.725, 2.701], [7.127, 1.064, 7.768], [8.342, 6.622, 8.445], [9.426, 3.053, 5.444], [6.849, 8.352, 6.55], [7.76, 9.145, 0.169], [0.002, 5.981, 6.011], [1.254, 2.872, 2.945], [3.972, 3.723, 3.298], [8.931, 1.611, 1.488], [3.033, 5.09, 6.166], [1.868, 2.994, 8.437]]}}, "structure_relaxed_by_dft": {"cubic_cell_side_angstrom": 10.036, "positions_angstrom": {"Mg": [[7.531, 9.609, 3.846], [7.844, 4.75, 1.643], [3.829, 0.454, 3.84], [1.288, 5.915, 3.483], [4.628, 3.232, 0.272], [0.106, 8.498, 3.339]], "N": [[9.706, 6.707, 4.527], [1.946, 6.071, 0.031], [5.615, 3.204, 3.457], [1.746, 7.839, 2.223], [3.471, 8.433, 4.421], [4.056, 6.412, 6.724], [7.766, 9.895, 6.674], [1.259, 4.364, 2.191], [8.549, 2.99, 0.628], [5.398, 1.574, 1.211], [5.459, 1.589, 7.456], [6.87, 6.912, 7.599], [7.39, 5.34, 3.684], [3.021, 9.41, 7.083], [6.204, 8.747, 0.869], [7.625, 2.739, 7.962], [5.295, 8.91, 6.697], [2.706, 3.394, 9.823]], "O": [[3.49, 4.624, 4.599], [3.838, 4.418, 1.821], [4.366, 9.983, 9.312], [8.448, 5.134, 9.102], [1.899, 1.346, 8.297], [1.617, 8.852, 9.5], [6.581, 5.917, 0.924], [7.196, 7.845, 5.04], [2.62, 3.793, 7.101], [0.286, 3.364, 8.524], [5.762, 0.518, 3.769], [2.889, 2.376, 3.298], [0.339, 9.475, 7.25], [7.772, 1.435, 2.673], [9.693, 1.746, 6.339], [9.477, 9.781, 4.62], [8.896, 0.019, 0.938], [4.794, 6.882, 9.396], [0.619, 3.105, 4.402], [7.242, 0.228, 9.142], [9.45, 4.483, 6.207], [9.558, 6.777, 7.349], [6.045, 4.074, 5.968], [3.811, 9.587, 1.96], [5.418, 4.497, 8.345], [7.968, 2.907, 4.77], [4.407, 7.103, 2.016], [8.272, 7.972, 2.811], [8.508, 7.832, 9.563], [1.643, 5.872, 5.783], [0.393, 1.668, 2.212]], "Si": [[8.793, 3.508, 9.063], [3.839, 8.155, 6.086], [8.08, 6.838, 3.982], [4.514, 0.076, 7.682], [9.397, 0.155, 6.17], [4.984, 10.026, 0.794], [6.78, 4.012, 4.487], [5.279, 6.198, 8.002], [5.559, 7.102, 0.832], [2.296, 4.637, 0.849], [1.695, 9.774, 8.083], [1.735, 7.588, 0.497], [6.071, 3.281, 7.391], [3.384, 8.138, 2.743], [6.13, 1.714, 2.717], [7.137, 1.071, 7.788], [8.348, 6.618, 8.448], [9.426, 3.058, 5.442], [6.867, 8.356, 6.559], [7.745, 9.141, 0.174], [0.011, 5.989, 6.01], [1.243, 2.869, 2.929], [3.974, 3.719, 3.302], [8.932, 1.597, 1.489], [3.028, 5.085, 6.162], [1.877, 2.996, 8.448]]}}, "run_times": ["a learned potential's quench at 7 K/ps in LAMMPS, 4 melts to a run, 4 runs (403 atoms): 4,484 to 4,550 s each on 4 vCPUs (AMD EPYC).", "a learned potential's quench of 6 small cells in LAMMPS (81 atoms): 314 s on 4 vCPUs (AMD EPYC).", "r²SCAN relaxation, 6 runs (80 to 81 atoms): 15 to 28 s each on 16 vCPUs (AMD EPYC, Intel Xeon).", "r²SCAN single point, 6 runs (80 to 81 atoms): 6 to 10 s each on 16 vCPUs (AMD EPYC, Intel Xeon).", "HSE06 single point, 6 runs (80 to 81 atoms): 12 to 23 s each on 16 vCPUs (AMD EPYC, Intel Xeon)."]}